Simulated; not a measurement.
{"series": "Wet etching by H₃O⁺ (hydrolysis), with 3 further water molecules: Si(OSiH₃)₂R–OSiH₃", "what_changes": "the group R on the centre", "about": "These values are gathered from the members' own records, and the series may have further members that aren't given here. A pair of members is compared in the methods that have both. The methods disagree on it if two put it in opposite orders, each by more than any stated margin, and it's otherwise too close to tell if one is within that margin. Signs are counted likewise. A percentage is null where the mean size is within the margin. Agreement between methods doesn't show that they're right.", "quantities": [{"quantity": "the free-energy barrier at 25 °C, in kJ/mol, as the largest rise from the separate reactants, their complex or an intermediate", "methods_and_checks": ["Each cluster is a free molecule, whose name gives the bond that breaks after a dash, or as atoms 1 and 2 of its SMILES, and one step's rate isn't a film's etch rate. The functionals' values are def2-TZVPD single points by PySCF 2.15.1, in SMD water unless another continuum is named, on B3LYP-D4's structures, which a learned potential proposed, and with B3LYP-D4's vibrations. Any CCSD(T) is Psi4 1.11's DLPNO, with MP2's correction to the basis limit and ωB97M-V's solvation. The separate reactants are the cluster alone, and the etchant with its waters, each at 1 mol/L but for water, which is pure. Every method's barrier is along the path whose top is the lowest found by ωB97M-V, though it may start from a minimum beside that path, and every method's highest free energy is on that same path, which needn't be the lowest by the other methods. These calculations missed their check against measurements. ωB97M-V's barriers are 13 kJ/mol (17%) off on average for molecules in water, and order 49 of 53 clearly different pairs rightly, but its differences are about as far off as the measured ones are large. Against films' etch rates it's 27 kJ/mol (30%) off for Si, Ge and their compounds, and 44 (54%) too low for metals' oxides. It orders only 24 of 35 clear pairs of films rightly, and wrongly makes nitride faster than silica in dilute HF, and Ge slower than Si in H₂O₂.", {"for": ["Si(OSiH₃)₂(OH)–OSiH₃", "Si(OSiH₃)₂F–OSiH₃", "SiH(OSiH₃)₂–OSiH₃", "Si(OSiH₃)₂(CH₃)–OSiH₃", "Si(OSiH₃)₂(OCH₃)–OSiH₃", "Si(OPO(OH)₂)(OSiH₃)₂–OSiH₃", "Si(OSiH₃)₂(SiH₃)–OSiH₃"], "about": "H₃O⁺ has to stay beside the bond, and one of its own few waters attacks, so its barrier is probably higher than in a bath. "}, "Water's own path also runs in such a bath, so a barrier above water's doesn't mean that this etchant slows the step."], "members": [{"member": "Si(OSiH₃)₂(OH)–OSiH₃", "note": "Associative. Its record lists a doubt.", "PBE0-D3(BJ)": 90.5, "r²SCAN-D4": 85.0, "LC-ωPBE-D3(BJ)": 90.6, "CCSD(T)": 97.1, "ωB97M-V in C-PCM": 95.2}, {"member": "Si(OSiH₃)₂(O⁻)–OSiH₃", "note": "Associative.", "ωB97M-V": 66.1, "PBE0-D3(BJ)": 67.8, "r²SCAN-D4": 59.2, "LC-ωPBE-D3(BJ)": 66.7, "ωB97M-V in C-PCM": 70.1}, {"member": "Si(OSiH₃)₂F–OSiH₃", "note": "Associative.", "PBE0-D3(BJ)": 90.0, "r²SCAN-D4": 82.5, "LC-ωPBE-D3(BJ)": 86.9, "CCSD(T)": 104.0, "ωB97M-V in C-PCM": 106.9}, {"member": "SiH(OSiH₃)₂–OSiH₃", "note": "Associative.", "PBE0-D3(BJ)": 89.0, "r²SCAN-D4": 86.0, "LC-ωPBE-D3(BJ)": 89.2}, {"member": "Si(OSiH₃)₂(CH₃)–OSiH₃", "note": "Associative.", "r²SCAN-D4": 95.1, "LC-ωPBE-D3(BJ)": 94.9, "CCSD(T)": 105.0, "ωB97M-V in C-PCM": 99.9}, {"member": "Si(OSiH₃)₂(NH₂)–OSiH₃", "note": "Associative.", "ωB97M-V": 27.3, "PBE0-D3(BJ)": 31.0, "r²SCAN-D4": 26.3, "LC-ωPBE-D3(BJ)": 29.5, "ωB97M-V in C-PCM": 22.5}, {"member": "Si(OSiH₃)₂(OCH₃)–OSiH₃", "note": "Associative.", "PBE0-D3(BJ)": 89.2, "r²SCAN-D4": 85.9, "LC-ωPBE-D3(BJ)": 87.3, "ωB97M-V in C-PCM": 92.1}, {"member": "Si(OPO(OH)₂)(OSiH₃)₂–OSiH₃", "note": "Associative.", "PBE0-D3(BJ)": 68.1, "r²SCAN-D4": 62.4, "LC-ωPBE-D3(BJ)": 67.3, "ωB97M-V in C-PCM": 68.3}, {"member": "Si(OSiH₃)₂(SiH₃)–OSiH₃", "note": "Associative.", "PBE0-D3(BJ)": 98.4, "LC-ωPBE-D3(BJ)": 96.0, "ωB97M-V in C-PCM": 97.2}]}, {"quantity": "the path's highest free energy above the separate reactants at 25 °C, in kJ/mol", "methods_and_checks": ["Each cluster is a free molecule, whose name gives the bond that breaks after a dash, or as atoms 1 and 2 of its SMILES, and one step's rate isn't a film's etch rate. The functionals' values are def2-TZVPD single points by PySCF 2.15.1, in SMD water unless another continuum is named, on B3LYP-D4's structures, which a learned potential proposed, and with B3LYP-D4's vibrations. Any CCSD(T) is Psi4 1.11's DLPNO, with MP2's correction to the basis limit and ωB97M-V's solvation. The separate reactants are the cluster alone, and the etchant with its waters, each at 1 mol/L but for water, which is pure. Every method's barrier is along the path whose top is the lowest found by ωB97M-V, though it may start from a minimum beside that path, and every method's highest free energy is on that same path, which needn't be the lowest by the other methods. These calculations missed their check against measurements. ωB97M-V's barriers are 13 kJ/mol (17%) off on average for molecules in water, and order 49 of 53 clearly different pairs rightly, but its differences are about as far off as the measured ones are large. Against films' etch rates it's 27 kJ/mol (30%) off for Si, Ge and their compounds, and 44 (54%) too low for metals' oxides. It orders only 24 of 35 clear pairs of films rightly, and wrongly makes nitride faster than silica in dilute HF, and Ge slower than Si in H₂O₂.", {"for": ["Si(OSiH₃)₂(OH)–OSiH₃", "Si(OSiH₃)₂F–OSiH₃", "SiH(OSiH₃)₂–OSiH₃", "Si(OSiH₃)₂(CH₃)–OSiH₃", "Si(OSiH₃)₂(OCH₃)–OSiH₃", "Si(OPO(OH)₂)(OSiH₃)₂–OSiH₃", "Si(OSiH₃)₂(SiH₃)–OSiH₃"], "about": "H₃O⁺ has to stay beside the bond, and one of its own few waters attacks, so its barrier is probably higher than in a bath. "}, "Water's own path also runs in such a bath, so a barrier above water's doesn't mean that this etchant slows the step."], "members": [{"member": "Si(OSiH₃)₂(OH)–OSiH₃", "PBE0-D3(BJ)": 90.5, "r²SCAN-D4": 85.0, "LC-ωPBE-D3(BJ)": 90.6, "CCSD(T)": 97.1, "ωB97M-V in C-PCM": 95.2}, {"member": "Si(OSiH₃)₂(O⁻)–OSiH₃", "ωB97M-V": 12.7, "PBE0-D3(BJ)": 10.6, "r²SCAN-D4": 5.7, "LC-ωPBE-D3(BJ)": 12.5, "ωB97M-V in C-PCM": -11.0}, {"member": "Si(OSiH₃)₂F–OSiH₃", "PBE0-D3(BJ)": 90.0, "r²SCAN-D4": 82.5, "LC-ωPBE-D3(BJ)": 86.9, "CCSD(T)": 104.0, "ωB97M-V in C-PCM": 106.9}, {"member": "SiH(OSiH₃)₂–OSiH₃", "PBE0-D3(BJ)": 89.0, "r²SCAN-D4": 86.0, "LC-ωPBE-D3(BJ)": 89.2}, {"member": "Si(OSiH₃)₂(CH₃)–OSiH₃", "r²SCAN-D4": 95.1, "LC-ωPBE-D3(BJ)": 94.9, "CCSD(T)": 105.0, "ωB97M-V in C-PCM": 99.9}, {"member": "Si(OSiH₃)₂(NH₂)–OSiH₃", "ωB97M-V": 27.3, "PBE0-D3(BJ)": 31.0, "r²SCAN-D4": 26.3, "LC-ωPBE-D3(BJ)": 29.5, "ωB97M-V in C-PCM": 22.4}, {"member": "Si(OSiH₃)₂(OCH₃)–OSiH₃", "PBE0-D3(BJ)": 89.2, "r²SCAN-D4": 85.9, "LC-ωPBE-D3(BJ)": 87.3, "ωB97M-V in C-PCM": 92.1}, {"member": "Si(OPO(OH)₂)(OSiH₃)₂–OSiH₃", "PBE0-D3(BJ)": 63.5, "r²SCAN-D4": 61.2, "LC-ωPBE-D3(BJ)": 67.3, "ωB97M-V in C-PCM": 68.3}, {"member": "Si(OSiH₃)₂(SiH₃)–OSiH₃", "PBE0-D3(BJ)": 98.4, "LC-ωPBE-D3(BJ)": 96.0, "ωB97M-V in C-PCM": 97.2}]}]}